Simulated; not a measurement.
{"formula": "CaCu3In2", "space_group": "Cmcm", "property": "orbital make-up of the electronic states", "method": {"name": "r²SCAN, with Löwdin's projections of the states", "program": "our DFT code", "known_error": "In our tests on 61 crystals, our DFT code and VASP agreed within 0.05 eV on a centre and 1 point on a share nine times in ten, but another choice of orbitals often changes a share by 10 to 60% of itself, and typically moves a centre by 0.1 eV, or by 0.3 for an early metal's d and 0.7 for a metal's p."}, "notes": ["Our DFT code projects the states on free atoms' orbitals, made orthogonal by Löwdin's method, and our own script averages over energy, so counts and shares are approximate.", "A shell's centre is the mean energy of the middle 80% of its filled states, over all its element's atoms, and its marks are the means around their 10% and 90% points. Its count includes its share of the bonds, so a formally empty shell has one too.", "Energies are from the Fermi level, and states are counted down to −12 eV, or −17 for In 5s and In 5p. A shell may have gaps between its marks, so its centre is a mean and needn't be a level. Weight in a distant band can pull a mark far out, and the centre too.", "Densities of states are of both spins, and are converged to about 5%, except beside narrow peaks and in dips. Those at the Fermi level are averaged over about 0.1 eV, so beside a steep edge they take in its tail.", "The rest of the states lies in shells that aren't named, such as most elements' outer s, or in no orbital, as between the atoms. Most metals' empty p shells aren't projected on, so their neighbours' counts and shares take in part of that weight.", "The empty d shell of Ca is projected on for the shares, and not for the counts.", "The d shell of Ca is wide enough to take in part of the neighbours' states, so its weight at the Fermi level can be too high.", "These states are calculated without spin–orbit coupling, which would split In 5p."], "caution": "The crystal's structure or ground state is in some doubt; see the notes after the results.", "structure": {"cell": {"a": 10.127, "b": 7.721, "c": 5.925}, "sites": [["Ca", "4c", 0, 0.1704, 0.25], ["Cu", "4c", 0, 0.5523, 0.25], ["Cu", "8g", 0.1276, 0.8078, 0.25], ["In", "8e", 0.2853, 0, 0]], "relaxed_in": "r²SCAN", "starting_structure": "a guess, made by putting other elements into a known structure and scaling its cell"}, "values": {"filled_shells": {"Cu 3d": {"electrons_per_atom": 9.8, "centre_eV": -3.05, "lower_mark_eV": -4.0, "upper_mark_eV": -2.3}, "In 5s": {"electrons_per_atom": 1.3, "centre_eV": -5.8, "lower_mark_eV": -8.5, "upper_mark_eV": -1.4}, "In 5p": {"electrons_per_atom": 2.7, "centre_eV": -2.92, "lower_mark_eV": -6.6, "upper_mark_eV": -0.4}}, "states_at_the_fermi_level_per_eV_per_atom": 0.41, "mean_states_per_eV_per_atom_in_ranges_from_the_fermi_level": {"−1.5 to 0 eV": 0.4, "−0.3 to 0 eV": 0.43, "0 to 0.3 eV": 0.38, "0 to 1.5 eV": 0.31}, "shares_at_the_fermi_level_percent": {"In 5p": 44, "Ca 3d": 18, "Cu 3d": 13, "In 5s": 5, "the rest": 19}, "states_at_the_fermi_level_per_eV_per_atom_of_its_element": {"Ca 3d": 0.44, "Cu 3d": 0.1, "In 5s": 0.065, "In 5p": 0.54}}, "ground_state": {"method": "r²SCAN", "program": "our DFT code", "energy_above_hull_meV_per_atom": 159, "magnetic_order": "none"}, "notes_on_the_results": {"notes": ["Within 1.5 eV of the Fermi level the density of states, per eV and atom and averaged over about 0.1 eV, is highest (0.44) at −0.30 eV. Within 1.5 eV of the Fermi level it is lowest (0.24) at +1.40 eV.", "The remaining notes are on the crystal's structure and ground state.", "The crystal's relaxation moved far from the starting structure."]}, "run_times": {"this_property": ["Our DFT code, r²SCAN single point with density of states, 2 runs (12 atoms, 6×6×6 k-mesh, 11×11×11 k-mesh for the density of states): 31 to 37 s each on 16 vCPUs (AMD EPYC).", "Of these, the runs added for the analysis of the shells (methods run: r²SCAN) used 8.3 vCPU-minutes.", "Of these, the runs added for the analysis of the Fermi level (methods run: r²SCAN) used 9.9 vCPU-minutes.", "A calculation may also rest on runs that weren't added for it."]}}